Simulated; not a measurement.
{"formula": "La2AgBiS5", "space_group": "Pnma", "property": "elastic stiffness", "method": {"name": "r²SCAN, from the stresses under small strains with the atoms relaxed, at 0 K", "program": "dft", "known_error": "In our tests of r²SCAN on semiconductors and insulators without moments, the bulk modulus was typically 6% from the measured one (167 crystals), and the shear modulus 4%, mostly too high (57)."}, "notes": ["The values leave out spin–orbit coupling.", "The remaining notes are on the crystal's structure and ground state.", "r²SCAN puts Cu's and Ag's filled d levels too high, so such a compound's gap is typically 0.6 to 1.1 eV too narrow, and can close.", "With spin–orbit coupling a gap in r²SCAN is usually too narrow, so it needn't be nearer the real one than the gap without."], "caution": "Some of these results are doubtful; see the notes after them.", "structure": {"cell": {"a": 12.074, "b": 4.033, "c": 17.684}, "sites": [["Ag", "4c", 0.1057, 0.25, 0.0061], ["La", "4c", 0.1217, 0.25, 0.405], ["La", "4c", 0.4583, 0.25, 0.3182], ["Bi", "4c", 0.2022, 0.25, 0.6375], ["S", "4c", 0.2, 0.25, 0.8817], ["S", "4c", 0.2416, 0.25, 0.2318], ["S", "4c", 0.3903, 0.25, 0.0299], ["S", "4c", 0.4214, 0.25, 0.5928], ["S", "4c", 0.49, 0.25, 0.8021]], "relaxed_in": "r²SCAN", "starting_structure": "a guess, made by putting other elements into another crystal's structure, and relaxing or resizing it with learned potentials"}, "values": {"bulk_modulus_GPa": null, "shear_modulus_GPa": null, "young_modulus_GPa": null, "poisson_ratio": null, "elastically_stable": null, "elastic_constants_GPa": null, "density_g_per_cm3": 5.82}, "ground_state": {"method": "r²SCAN", "program": "dft", "energy_above_hull_meV_per_atom": 0, "magnetic_order": "none"}, "notes_on_the_results": {"notes": ["A strain of about 1% moves atoms by up to 0.15 Å, too far for the stresses to be taken as linear in it, so there are no reliable elastic constants. The crystal is very soft along that motion, or unstable. Atoms of the site Ag move furthest, one of them roughly along b, under the strain ε₁ = −1%, ε₄ = −1.5% (x along a and y in the plane of a and b).", "A linear fit to the stresses all the same gives, in GPa, C₁₁ = 85.9, C₁₂ = 45.2, C₁₃ = 47.3, C₂₂ = 140, C₂₃ = 54.9, C₃₃ = 96.5, C₄₄ = 22.6, C₅₅ = 24.1, C₆₆ = 29.4 (atoms relaxed under strains of about 1%, x along a and y in the plane of a and b). Hill's mean of those gives a bulk modulus of 67.0 GPa and a shear modulus of 26.3 GPa. These numbers may be far off, and don't count as results.", "The remaining notes are on the crystal's structure and ground state.", "The ground state's band edges weren't searched for again with spin–orbit coupling, so its gap with that may be too wide."]}, "run_times": {"this_property": ["r²SCAN relaxation in a fixed cell for the elastic constants, 6 runs (36 atoms, 24 k-points): from 59 s (6 steps) to 2.1 min (7 steps) on 16 vCPUs (Intel Xeon), summing to 8.4 min."]}}